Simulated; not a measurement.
{"formula": "TiNb2Pt", "space_group": "Ama2", "property": "orbital make-up of the electronic states", "method": {"name": "r²SCAN, with Löwdin's projections of the states", "program": "our DFT code", "known_error": "In our tests on 61 crystals, our DFT code and VASP agreed within 0.05 eV on a centre and 1 point on a share nine times in ten, but another choice of orbitals often changes a share by 10 to 60% of itself, and typically moves a centre by 0.1 eV, or by 0.3 for an early metal's d and 0.7 for a metal's p."}, "notes": ["Our DFT code projects the states on free atoms' orbitals, made orthogonal by Löwdin's method, and our own script averages over energy, so counts and shares are approximate.", "A shell's centre is the mean energy of the middle 80% of its filled states, over all its element's atoms, and its marks are the means around their 10% and 90% points. Its count includes its share of the bonds, so a formally empty shell has one too.", "Energies are from the Fermi level, and states are counted down to −12 eV, or −17 for Ti 3d and Nb 4d. A shell may have gaps between its marks, so its centre is a mean and needn't be a level. Weight in a distant band can pull a mark far out, and the centre too.", "Densities of states are of both spins, and are converged to about 5%, except beside narrow peaks and in dips. Those at the Fermi level are averaged over about 0.1 eV, so beside a steep edge they take in its tail.", "The rest of the states lies in shells that aren't named, such as most elements' outer s, or in no orbital, as between the atoms. Most metals' empty p shells aren't projected on, so their neighbours' counts and shares take in part of that weight.", "These states are calculated without spin–orbit coupling, which would split Pt 5d."], "values": {"filled_shells": {"Ti 3d": {"electrons_per_atom": 2.8, "centre_eV": -1.68, "lower_mark_eV": -4.6, "upper_mark_eV": -0.5}, "Nb 4d": {"electrons_per_atom": 4.3, "centre_eV": -2.21, "lower_mark_eV": -5.0, "upper_mark_eV": -0.6}, "Pt 5d": {"electrons_per_atom": 8.7, "centre_eV": -4.38, "lower_mark_eV": -5.1, "upper_mark_eV": -2.5}}, "states_at_the_fermi_level_per_eV_per_atom": 0.59, "mean_states_per_eV_per_atom_in_ranges_from_the_fermi_level": {"−1.5 to 0 eV": 1.0, "−0.3 to 0 eV": 0.55, "0 to 0.3 eV": 0.74, "0 to 1.5 eV": 0.96}, "shares_at_the_fermi_level_percent": {"Nb 4d": 58, "Ti 3d": 21, "Pt 5d": 12, "the rest": 9}, "states_at_the_fermi_level_per_eV_per_atom_of_its_element": {"Ti 3d": 0.5, "Nb 4d": 0.68, "Pt 5d": 0.27}}, "structure": {"cell": {"a": 5.137, "b": 7.245, "c": 7.22}, "sites": [["Ti", "4b", 0.25, 0.1242, 0], ["Nb", "4a", 0, 0, 0.3723], ["Nb", "4b", 0.25, 0.375, 0.2499], ["Pt", "4b", 0.25, 0.2538, 0.6242]], "relaxed_in": "r²SCAN", "starting_structure": "a guess, made by putting other elements into another crystal's structure, and relaxing or resizing it with learned potentials"}, "ground_state": {"method": "r²SCAN", "program": "our DFT code", "energy_above_hull_meV_per_atom": 0, "magnetic_order": "none"}, "notes_on_the_results": {"notes": ["Within 1.5 eV of the Fermi level the density of states, per eV and atom and averaged over about 0.1 eV, is highest (1.34) at +0.55 eV. It stays above half of that from +0.08 to +1.33 eV. Within 1.5 eV of the Fermi level it is lowest (0.44) at the upper end of that range.", "The remaining notes are on the crystal's structure and ground state.", "An estimate puts this formula's other structure higher. It rests on a stored DFT result in VASP's r²SCAN+D4, shifted by a fit to the scale of our DFT code's r²SCAN. Only the shift depends on a structure that a learned potential relaxed."]}, "run_times": {"this_property": ["Our DFT code, r²SCAN single point with density of states (8 atoms, 7×7×7 k-mesh, 13×13×13 k-mesh for the density of states): 34 s on 16 vCPUs (AMD EPYC)."]}}